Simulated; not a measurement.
{"material": "Pm-3m SmRh(110) on Fm-3m NiO(100)", "family": "metals on semiconductors and insulators", "design": {"substrate": "NiO", "film": "SmRh", "fit": 1}, "method": "One abrupt interface between two stoichiometric slabs in vacuum, at 0 K, with the film strained to the substrate. Indices are on the axes of each space group's standard setting. Each crystal was relaxed beforehand in r²SCAN+rVV10 in VASP. The learned potential PET-MAD ranked its faces and endings, and with D3 chose the arrangement, and but for magnetic metals and some other magnets set the film's thinning and inner displacements and each slab's far face, which DFT holds as they are. r²SCAN+rVV10 in our DFT code (PAW, 480 eV, dipole correction) relaxed up to 6 Å on each side of the interface, and the same atoms of each slab alone, for up to three pairs of endings. The values are those of the pair with the highest work of separation less the cost of its two cuts, which is the potential's less what the bare slabs gain in DFT. Band edges are those of the unstrained bulk crystals in HSE06, plus any spin–orbit shift from r²SCAN in VASP, lined up by the atoms' potentials in each slab's middle, and followed to the interface along any field there.", "check_against_measurements": {"summary": "The barriers were compared with published measurements on 249 pairs, whatever face was measured and with a pair's two barriers related by its measured gap, and were 0.45 eV off for electrons and 0.53 for holes (root mean square), with the largest misses on wide gaps. Their differences between two substrates under one metal beat predicting none, though for electrons only narrowly without the gaps of over 5 eV, but those between two metals on one substrate didn't: they were 0.44 eV off against 0.38, though 70% of those measured at 0.2 eV or more had the right sign. The works were compared with those of 62 pairs, mostly from liquid drops on ceramics or glass and then raised by 28% (the median by which the solid metals' calculated surface energies exceed their liquids' measured surface tensions), and were 0.76 J/m² too high on average, most of all on nitrides, SiC and diamond, and their differences were worse than predicting none (1.04 against 0.54 J/m²). The dipole is unchecked. Where two metals' barriers were calculated to differ by 0.65 eV or more, the measured difference was typically a third of that, so a ranking of metals is the calculation's, and may not hold in real contacts. The 25 electron barriers that were calculated at 0.6 eV or less, with 1.5 eV or more for holes, were 0.5 eV too low on average. About a fifth of the library was added after this comparison: most of its magnets, ordered alloys and semimetals, every crystal of over 24 atoms, and those with Pr, Nd or a noble gas. Eleven electron barriers with those metals, seven of them Cr's, were then 0.77 eV off, or 0.43 without Cr on BN, which was 2.2 eV too low. Three more were stopped unfinished.", "properties": {"electron barrier": {"bar": "missed, with an error in a change of substrate of 0.63 eV, against a bar of 0.40 and 1.31 for predicting no change", "least_change_taken_as_resolved": "0.65 eV"}, "hole barrier": {"bar": "missed, with an error in a change of substrate of 0.80 eV, against a bar of 0.40 and 1.71 for predicting no change", "least_change_taken_as_resolved": "0.8 eV"}}, "failed": {"a barrier's change between two metals on one substrate": "an error of 0.44 eV, against a bar of 0.40 and 0.38 for predicting no change", "work of separation": "an error in a change of 1.04 J/m², against a bar of 0.45 and 0.54 for predicting no change"}}, "warnings": ["HSE06 can miss a magnet's gap by over 1 eV. It makes those of iron(III)'s and chromium(III)'s oxides too wide, and those of manganese(II)'s compounds too narrow.", "The 4f electrons of Sm are held in the core, as for a trivalent atom, by pslibrary's PAW files with an added f projector that was set by agreement with VASP.", "Nothing tests how far the two crystals would react in time, or whether this interface could be grown. Other faces, endings or oxygen contents can give very different values."], "caution": "Some of these results are doubtful; see the notes after them.", "substrate": {"formula": "NiO", "space_group": "Fm-3m", "lattice_lengths_A": [4.149, 4.149, 4.149], "face": "(100)", "cells_in_the_ending": 1, "outer_planes_before_relaxing": "Ni₂O₂, Ni₂O₂ at 2.1 Å", "on_the_relaxed_bare_face": "each element's outermost atom lies at a depth of 0.0 Å for O and 0.0 Å for Ni", "space_group_note": "The group is that without the spins. The cell was relaxed in a magnetic order of lower symmetry.", "hse06_gap_eV": 4.63, "r2scan_rvv10_gap_without_spin_orbit_coupling_eV": 2.4, "spin_orbit_coupling_included": false, "bare_ionisation_energy_eV": 6.06, "bare_electron_affinity_eV": 1.43}, "film": {"formula": "SmRh", "space_group": "Pm-3m", "lattice_lengths_A": [3.468, 3.468, 3.468], "face": "(110)", "cells_in_the_ending": 1, "outer_planes_before_relaxing": "SmRh, SmRh at 2.5 Å", "on_the_relaxed_bare_face": "each element's outermost atom lies at a depth of 0.0 Å for Sm and 0.4 Å for Rh", "note": "The lattice lengths are the unstrained crystal's, and the bare levels the strained film's.", "bare_work_function_eV": 3.39}, "fit": "3 cells of SmRh(110) on 3 of NiO(100), with [1-11] along [01-1], in 51.6 Å² and 138 atoms; the film is strained by +3.7% and −2.4% in the plane and −0.4% along its normal", "values": {"electron_barrier_eV": 2.34, "hole_barrier_eV": 2.29, "work_of_separation_J_per_m2": 2.16, "shortest_distance_across_A": 2.29, "interface_dipole_eV": -0.39}, "standard_errors": {}, "definitions": {"electron_barrier_eV": "The substrate's conduction edge less the Fermi level.", "hole_barrier_eV": "The Fermi level less the substrate's valence edge.", "work_of_separation_J_per_m2": "The energy to part the interface into two relaxed slabs, with the film still strained.", "shortest_distance_across_A": "The shortest distance between an atom of the substrate and one of the film.", "interface_dipole_eV": "How far joining raises the film's levels against the substrate's, from where a common vacuum level puts them."}, "search": ["the learned potential PET-MAD, with D3's dispersion, relaxed 32 placings, and has a work of separation of 1.12 J/m² for this one", "NiO ends, before relaxing and in one cell of its face, in Ni₂O₂, Ni₂O₂ at 2.1 Å", "SmRh ends, before relaxing and in one cell of its face, in SmRh, SmRh at 2.5 Å", "the potential has no spin, and was given Mg in place of Ni and Y in place of Sm"], "other_endings": [], "bonding": "shortest distance across 2.29 Å (Sm–O, the film's atom first); contacts within 1.17 times their covalent radii and 0.7 Å of both atoms' shortest: Sm–O 7.7 per nm² at 2.29–2.87 Å, Rh–O 1.9 per nm² at 2.35 Å, Rh–Ni 11.6 per nm² at 2.71–3.01 Å, Sm–Ni 7.7 per nm² at 2.77–2.82 Å", "magnetism": ["bulk NiO is antiferromagnetic, with 1.6 µB on Ni, which came lowest from 3 collinear starts in VASP's r²SCAN before it was relaxed, by 170 meV for each magnetic atom; longer and non-collinear orders weren't tried, and the real crystal's may differ", "in our DFT code's spheres, which differ from VASP's, its magnetic atoms nearest the interface have 1.2 to 1.4 µB on Ni, against 1.6 µB on Ni at the bare face; inside the slab they have 1.6 µB on Ni", "NiO's cells are counted as magnetic ones, and its slab's moments needn't cancel", "with spins started as in the bulk, the joined cell has 0.6 µB, and its parts 0.0"], "moments_of_the_structures_atoms_bohr_magnetons": [1.56, 0.06, -1.56, -0.06, 1.58, -0.03, -1.58, 0.03, 1.56, -0.0, -1.57, 0.0, 1.57, -0.0, -1.57, 0.0, 1.57, -0.0, -1.57, -0.0, 1.57, 0.0, -1.57, 0.0, 1.57, 0.01, -1.56, 0.0, 1.57, -0.01, -1.58, -0.0, 1.35, -0.05, -1.39, 0.03, 1.56, 0.06, -1.56, -0.06, 1.58, -0.03, -1.58, 0.03, 1.56, -0.0, -1.57, 0.0, 1.57, -0.0, -1.57, 0.0, 1.57, -0.0, -1.57, 0.0, 1.57, 0.0, -1.57, 0.0, 1.57, 0.0, -1.56, 0.0, 1.58, 0.01, -1.55, -0.01, 1.35, 0.0, -1.44, 0.05, 1.56, 0.06, -1.56, -0.06, 1.58, -0.03, -1.58, 0.03, 1.56, -0.0, -1.56, 0.0, 1.57, -0.0, -1.57, 0.0, 1.57, -0.0, -1.57, 0.0, 1.57, -0.0, -1.57, -0.0, 1.56, -0.0, -1.57, -0.0, 1.56, 0.01, -1.58, 0.03, 1.45, -0.04, -1.17, 0.05, -0.0, -0.0, -0.0, -0.02, -0.0, 0.04, 0.0, 0.12, 0.02, 0.14, 0.0, -0.0, 0.0, -0.0, -0.0, -0.01, -0.01, -0.04, 0.01, 0.24, 0.0, 0.01, -0.0, 0.02, 0.0, -0.01, -0.0, -0.04, -0.02, -0.2], "structure": {"cell_A": [[0.0, 5.862, 0.0], [-8.809, 0.0, 0.0], [0.0, 0.0, 43.2]], "symbols": "Ni O Ni O Ni O Ni O Ni O Ni O Ni O Ni O Ni O Ni O Ni O Ni O Ni O Ni O Ni O Ni O Ni O Ni O Ni O Ni O Ni O Ni O Ni O Ni O Ni O Ni O Ni O Ni O Ni O Ni O Ni O Ni O Ni O Ni O Ni O Ni O Ni O Ni O Ni O Ni O Ni O Ni O Ni O Ni O Ni O Ni O Ni O Ni O Ni O Ni O Ni O Ni O Ni O Ni O Sm Rh Sm Rh Sm Rh Sm Rh Sm Rh Sm Rh Sm Rh Sm Rh Sm Rh Sm Rh Sm Rh Sm Rh Sm Rh Sm Rh Sm Rh", "substrate_atoms": 108, "positions_from_the_learned_potential_A": [[-5.88, 5.84, 7.2], [-4.41, 1.44, 7.18], [-5.88, 2.91, 7.2], [-4.41, 4.37, 7.18], [-4.41, 1.44, 9.3], [-5.88, 2.91, 9.32], [-4.41, 4.37, 9.3], [-5.87, 5.84, 9.31], [-5.87, 2.91, 11.4], [-4.41, 4.37, 11.42], [-5.87, 5.84, 11.4], [-4.41, 1.44, 11.42], [-4.4, 4.37, 13.51], [-5.87, 5.84, 13.51], [-4.4, 1.44, 13.51], [-5.87, 2.91, 13.51], [-5.87, 5.84, 15.58], [-4.4, 1.45, 15.58], [-5.87, 2.91, 15.58], [-4.4, 4.38, 15.58], [-4.4, 1.45, 17.66], [-5.87, 2.92, 17.66], [-4.4, 4.38, 17.66], [-5.87, 5.85, 17.66], [-5.87, 2.91, 19.77], [-4.41, 4.38, 19.75], [-5.87, 5.85, 19.77], [-4.4, 1.45, 19.75], [-4.4, 4.37, 21.86], [-5.88, 5.86, 21.86], [-4.4, 1.44, 21.88], [-5.86, 2.9, 21.87], [-5.92, 5.8, 24.0], [-4.41, 1.34, 24.05], [-5.82, 2.97, 24.02], [-4.37, 4.39, 23.91], [-2.94, 5.84, 7.2], [-1.47, 1.44, 7.18], [-2.94, 2.91, 7.2], [-1.47, 4.37, 7.18], [-1.47, 1.44, 9.3], [-2.94, 2.91, 9.32], [-1.47, 4.37, 9.3], [-2.94, 5.84, 9.31], [-2.94, 2.91, 11.4], [-1.47, 4.37, 11.42], [-2.94, 5.84, 11.4], [-1.47, 1.44, 11.42], [-1.47, 4.37, 13.51], [-2.94, 5.84, 13.51], [-1.47, 1.44, 13.51], [-2.94, 2.91, 13.51], [-2.94, 5.84, 15.58], [-1.47, 1.45, 15.58], [-2.94, 2.91, 15.58], [-1.47, 4.38, 15.58], [-1.47, 1.45, 17.66], [-2.94, 2.92, 17.66], [-1.47, 4.38, 17.66], [-2.94, 5.85, 17.66], [-2.94, 2.91, 19.77], [-1.47, 4.38, 19.75], [-2.94, 5.84, 19.76], [-1.47, 1.45, 19.74], [-1.47, 4.38, 21.85], [-2.92, 5.83, 21.84], [-1.47, 1.45, 21.85], [-2.93, 2.91, 21.86], [-2.89, 5.82, 23.92], [-1.46, 1.45, 23.88], [-2.97, 2.84, 24.16], [-1.47, 4.37, 24.17], [-0.0, 5.84, 7.2], [-7.34, 1.44, 7.18], [-0.0, 2.91, 7.2], [-7.34, 4.37, 7.18], [-7.34, 1.44, 9.3], [-0.0, 2.91, 9.32], [-7.34, 4.37, 9.3], [-0.0, 5.84, 9.31], [-0.0, 2.91, 11.4], [-7.34, 4.37, 11.42], [-0.0, 5.84, 11.4], [-7.34, 1.44, 11.42], [-7.34, 4.37, 13.51], [-8.81, 5.84, 13.51], [-7.34, 1.44, 13.51], [-8.81, 2.91, 13.51], [-8.81, 5.84, 15.58], [-7.34, 1.45, 15.58], [-8.81, 2.91, 15.58], [-7.34, 4.38, 15.58], [-7.34, 1.45, 17.66], [-8.81, 2.92, 17.66], [-7.34, 4.38, 17.66], [-8.81, 5.85, 17.66], [-8.81, 2.92, 19.76], [-7.34, 4.38, 19.75], [-8.81, 5.85, 19.77], [-7.34, 1.45, 19.75], [-7.34, 4.4, 21.86], [-8.81, 5.85, 21.86], [-7.34, 1.46, 21.88], [-0.01, 2.93, 21.85], [-8.78, 0.05, 24.18], [-7.33, 1.56, 24.09], [-0.03, 2.94, 23.92], [-7.36, 4.39, 23.9], [-7.33, 2.36, 36.02], [-7.34, 5.28, 35.77], [-5.87, 4.3, 33.62], [-8.81, 3.33, 33.71], [-7.34, 2.35, 31.3], [-7.34, 5.28, 31.3], [-5.87, 4.3, 28.95], [-8.81, 3.28, 28.92], [-7.38, 2.13, 26.63], [-7.27, 5.14, 26.74], [-1.46, 4.31, 36.02], [-1.46, 1.37, 35.77], [-8.8, 0.4, 33.62], [-2.93, 5.28, 33.71], [-1.46, 4.3, 31.3], [-1.46, 1.37, 31.3], [-0.01, 0.36, 28.97], [-2.93, 5.33, 28.93], [-1.46, 4.33, 26.59], [-1.47, 1.38, 26.68], [-4.4, 0.4, 36.02], [-4.4, 3.32, 35.77], [-2.93, 2.35, 33.62], [-5.87, 1.37, 33.71], [-4.4, 0.4, 31.3], [-4.4, 3.33, 31.3], [-2.91, 2.4, 28.97], [-5.87, 1.37, 28.93], [-4.36, 0.6, 26.65], [-4.47, 3.44, 26.77]], "relaxed_positions_A": [[-5.88, 5.84, 7.2], [-4.41, 1.44, 7.18], [-5.88, 2.91, 7.2], [-4.41, 4.37, 7.18], [-4.41, 1.44, 9.3], [-5.88, 2.91, 9.32], [-4.41, 4.37, 9.3], [-5.87, 5.84, 9.31], [-5.87, 2.91, 11.4], [-4.41, 4.37, 11.42], [-5.87, 5.84, 11.4], [-4.41, 1.44, 11.42], [-4.4, 4.37, 13.51], [-5.87, 5.84, 13.51], [-4.4, 1.44, 13.51], [-5.87, 2.91, 13.51], [-5.87, 5.84, 15.58], [-4.4, 1.45, 15.58], [-5.87, 2.91, 15.58], [-4.4, 4.38, 15.58], [-4.4, 1.45, 17.66], [-5.87, 2.92, 17.66], [-4.4, 4.38, 17.66], [-5.87, 5.85, 17.66], [-5.87, 2.92, 19.75], [-4.4, 4.38, 19.75], [-5.87, 5.85, 19.74], [-4.4, 1.46, 19.75], [-4.4, 4.4, 21.85], [-5.87, 5.85, 21.82], [-4.41, 1.44, 21.83], [-5.86, 2.93, 21.83], [-5.99, 5.82, 23.94], [-4.42, 1.38, 23.9], [-5.77, 2.96, 23.95], [-4.36, 4.47, 23.99], [-2.94, 5.84, 7.2], [-1.47, 1.44, 7.18], [-2.94, 2.91, 7.2], [-1.47, 4.37, 7.18], [-1.47, 1.44, 9.3], [-2.94, 2.91, 9.32], [-1.47, 4.37, 9.3], [-2.94, 5.84, 9.31], [-2.94, 2.91, 11.4], [-1.47, 4.37, 11.42], [-2.94, 5.84, 11.4], [-1.47, 1.44, 11.42], [-1.47, 4.37, 13.51], [-2.94, 5.84, 13.51], [-1.47, 1.44, 13.51], [-2.94, 2.91, 13.51], [-2.94, 5.84, 15.58], [-1.47, 1.45, 15.58], [-2.94, 2.91, 15.58], [-1.47, 4.38, 15.58], [-1.47, 1.45, 17.66], [-2.94, 2.92, 17.66], [-1.47, 4.38, 17.66], [-2.94, 5.85, 17.66], [-2.94, 2.92, 19.75], [-1.47, 4.39, 19.74], [-2.94, 5.85, 19.73], [-1.47, 1.45, 19.73], [-1.46, 4.38, 21.82], [-2.93, 5.84, 21.8], [-1.46, 1.46, 21.8], [-2.94, 2.92, 21.86], [-2.83, 5.89, 23.89], [-1.45, 1.48, 23.85], [-2.99, 2.88, 24.0], [-1.46, 4.37, 23.91], [-0.0, 5.84, 7.2], [-7.34, 1.44, 7.18], [-0.0, 2.91, 7.2], [-7.34, 4.37, 7.18], [-7.34, 1.44, 9.3], [-0.0, 2.91, 9.32], [-7.34, 4.37, 9.3], [-0.0, 5.84, 9.31], [-0.0, 2.91, 11.4], [-7.34, 4.37, 11.42], [-0.0, 5.84, 11.4], [-7.34, 1.44, 11.42], [-7.34, 4.37, 13.51], [-8.81, 5.84, 13.51], [-7.34, 1.44, 13.51], [-8.81, 2.91, 13.51], [-8.81, 5.84, 15.58], [-7.34, 1.45, 15.58], [-8.81, 2.91, 15.58], [-7.34, 4.38, 15.58], [-7.34, 1.45, 17.66], [-8.81, 2.92, 17.66], [-7.34, 4.38, 17.66], [-8.81, 5.85, 17.66], [-8.81, 2.92, 19.72], [-7.34, 4.39, 19.74], [-8.81, 5.85, 19.75], [-7.34, 1.45, 19.74], [-7.34, 4.38, 21.82], [-8.81, 5.86, 21.85], [-7.34, 1.47, 21.82], [0.0, 2.93, 21.75], [-8.76, 0.01, 24.0], [-7.33, 1.54, 23.9], [-0.04, 2.92, 23.91], [-7.36, 4.33, 23.88], [-7.29, 2.44, 35.78], [-7.3, 5.36, 35.53], [-5.83, 4.39, 33.39], [-8.77, 3.41, 33.48], [-7.3, 2.44, 31.06], [-7.3, 5.37, 31.06], [-5.86, 4.36, 28.66], [-8.78, 3.36, 28.67], [-7.38, 2.21, 26.15], [-7.21, 5.2, 26.35], [-1.42, 4.39, 35.78], [-1.42, 1.45, 35.53], [-8.76, 0.48, 33.39], [-2.89, 5.37, 33.48], [-1.42, 4.39, 31.06], [-1.42, 1.46, 31.06], [0.01, 0.43, 28.63], [-2.9, 5.36, 28.64], [-1.44, 4.29, 26.2], [-1.63, 1.22, 26.18], [-4.36, 0.49, 35.78], [-4.36, 3.41, 35.53], [-2.89, 2.43, 33.39], [-5.83, 1.46, 33.48], [-4.36, 0.48, 31.06], [-4.36, 3.41, 31.06], [-2.91, 2.42, 28.63], [-5.84, 1.43, 28.67], [-4.4, 0.51, 26.14], [-4.6, 3.4, 26.36]], "largest_force_eV_per_A": 0.077}, "notes_on_the_results": {"known_limit": "Against measurements of liquid metals on crystals with a gap, this method's works of separation did worse than predicting no change. They are those of ideal, clean faces, and can be many times the measured ones, above all on diamond, SiC and nitrides. Where our DFT code holds a lanthanide's 4f shell in the core, it uses pslibrary's PAW files with an added f projector. That projector was set by agreement with VASP, so a repeat in VASP isn't wholly independent. Our DFT code often warns that a k-mesh, which is shifted off Γ, lacks the crystal's symmetry. For 107 bulk crystals with that warning, the HSE06 gaps were within 0.1 eV of VASP's. Its effect on the slabs is untested. "}, "run_times": ["structure search with the learned potential PET-MAD and D3 (138 atoms): 164 s on 16 vCPUs (Intel Xeon).", "r²SCAN+rVV10 potentials and edges of a bulk crystal in our DFT code (4 atoms): 7 s on 16 vCPUs (AMD EPYC).", "HSE06 band edges of a bulk crystal in our DFT code (4 atoms): 9 s on 16 vCPUs (AMD EPYC).", "r²SCAN+rVV10 relaxation of a slab in our DFT code, 3 runs (30 to 138 atoms): 30 to 2,903 s each on 16 vCPUs (AMD EPYC).", "r²SCAN+rVV10 single point of a slab in our DFT code (138 atoms): 507 s on 60 vCPUs (AMD EPYC).", "r²SCAN+rVV10 single point of a slab in our DFT code, 2 runs (30 to 108 atoms): 31 to 287 s each on 16 vCPUs (AMD EPYC)."]}